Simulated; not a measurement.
{"film": "amorphous InGaZnO₄", "defect": "one F in place of an O", "series": "F atoms in place of O in amorphous InGaZnO₄, from site to site", "method": "Plane-wave PAW DFT in our DFT code, at the one k-point (¼, ¼, ¼) and at the film's own fixed lattice. r²SCAN found the structures, with the middle of a smooth cutoff at 330 eV in the searches and then at 540 eV. HSE06, DD-PBE0 and HISS are single points at those structures, at 510 eV. DD-PBE0 has 1/ε∞ = 0.276 of exact exchange, by the film's calculated ε∞, and HISS is a double range-separated hybrid. An even number of electrons was relaxed without spin, and then tested for a lower magnetic state in r²SCAN, but not in the hybrids. \"HSE06, relaxed\" is no single point, but has each structure converged again in HSE06. At each charge DFT relaxed starting structures about the site. Where a first round of those gave a form of the wanted sort, with an even number of electrons, a learned potential proposed more. The lowest form of that sort was taken, which needn't be the lowest in the cell. Where hops were searched, it then settled, step by step, into any lower minimum that it reaches with its charge kept, either over less than 0.2 eV or, if that minimum is no hop away, by a way no higher than its lowest hop. The film wasn't annealed about it. At +1 it's the ion F⁻ at the chosen O's site, or within 2.5 Å of it. At −1, r²SCAN searched for a form that traps two further electrons on metals, of which one lies within 4.2 Å of that site or of the ion. Where there is none, or the level (+1/−1) lies over the conduction edge, it's a shallow donor as far as this search shows, and any such trap is at most metastable. Its starts had the ion at or beside its site, so that form and level are for an ion that has had no time to diffuse away. Parting into a neutral vacancy and a distant ion is often lower, and is estimated apart, where both were calculated. That adds the vacancy's formation energy to that of the added ion that is its cell's lowest in r²SCAN, with no interaction or barrier. Charge 0 wasn't searched, since all three traps of one electron that we tested gave it to the band in a larger cell. A hop moves the defect by over 1.5 Å, or changes which anions are bonded to each other. It keeps its charge all the way, and in r²SCAN has a barrier back of at least 0.15 eV. Ways on which the charge leaves for a band weren't aimed at, and don't count. A move of under 2.5 Å counts only if the ion both loses a metal and gains one. Changing places with an O was hardly searched. A hop may only cross the void that it's in, and leaving that can take several times as much, so the lowest doesn't show how mobile it is. Its hops were aimed at places between the film's atoms. Most leave its own site vacant, though an O may move in. Those by way of a second vacancy, which may be far lower, weren't searched. A hop's barrier is r²SCAN's highest saddle over the start, with no zero-point energy or correction for images. Where it has several, those within 0.1 eV of that one were tested too, and some lower ones, as where its prefactor is large. Its rate adds the waiting time over any of them that lengthens the wait by a quarter or more in some method. An untested one may still be the slowest. A rate is along that one way, and counts no time in any minimum but the start. A hop's end may fall further. A single hop may be undone, so these aren't the activation energies of diffusion. Climbing-image nudged elastic bands (NEBs) ran towards the likeliest neighbouring minima. A saddle was sought at each hump, and any that converged was relaxed down both sides, until saddles, or NEBs with no hump, joined the two ends, or a few rounds had run. The lowest hops found are given, with each sort of end in turn. Rates are from harmonic transition-state theory with quantum modes and no thermal expansion, times Skodje and Truhlar's tunnelling factor for a parabolic barrier. A prefactor is one saddle's rate divided by exp(−barrier/kT), so it includes the zero-point energy, which the barrier leaves out. Every method's rate has r²SCAN's prefactor, in which any other mode within 15 cm⁻¹ of zero counts as 15. The modes are the whole cell's, at the lower cutoff. Structures and charges are r²SCAN's. A way that was still unjoined after a few rounds of NEBs was dropped, unless those put it under every joined hop, in which case more were run. In, Ga and Zn count as bonded to O, F or N within 2.65, 2.35 and 2.5 Å, and to Cl within 0.35 more. Two anions are bonded within 2.1 Å, or 2.3 with Cl. A metal's count of O leaves out an added O₂. Its bond to O is broken or made if it passes that length by 0.15 Å on both sides.", "film's_making": "The film is modelled by 8 cubic, periodic and stoichiometric cells of 168 atoms, with no surface and no hydrogen of their own. A learned potential cooled each from a melt, at 10 K/ps from 1,900 to 700 K, at no pressure. r²SCAN relaxed the cells to zero pressure, though a cube keeps a shear stress of about 1 GPa, and aged them: it put a vacancy (neutral, and +2) or a proton at each O, or a hydride beside each metal atom, relaxed, undid that and relaxed again, and kept any form that was over 0.04 eV lower with no O–O or metal–metal bond. A wider search can still find lower ones. A sputtered or ALD film isn't made so, and its structure may differ.", "known_errors": "At 14 sites of seven such defects in two compositions, r²SCAN's search was repeated with about twice the starts and paths. Two, of F and Cl in an O's place, found lower starts and hadn't ended. Of the others' 14 lowest barriers, eight stayed within 0.05 eV, and six fell, by 3 to 23%, so a lower hop is often missed. Converged again in cells four times as large, in r²SCAN at the lower cutoff, 13 barriers moved by 0.06 eV (root mean square; 4% of their mean), and one of them by about 20%. Another, which moves 26 atoms, didn't converge there. At the same structures, 94 r²SCAN barriers, none of them O₂'s, differed in VASP by 0.05 eV (root mean square; 4% of their mean), and the oxide ion's by 9%. Against the RPA at the same structures, 131 barriers of F, Cl, N₂ and the oxide ion differed by 8% in r²SCAN, 4% in HSE06, 5% in DD-PBE0 and 14% in HISS (root mean squares, over their mean of 1.3 eV). These defects' prefactors weren't tested, and nor was the harmonic approximation.", "lab_check": "We know of no measured barrier or rate that is surely this defect's, so these values are unchecked.", "cell": {"atoms": "In24 Ga24 Zn24 O96", "side_Å": 12.92, "film's_density_g/cm³": 5.84}, "site": "cell 3, site 110 (In2Zn), an O that was chosen at random, apart from its cell's others", "charges": [{"charge": "+1", "start": {"it_is": "a fluoride ion", "its_anions": [{"atom": "F", "its_metals_(and_how_many_O_each_has)": "In at 2.19 Å (4 O), In at 2.19 Å (4 O), Zn at 2.35 Å (3 O)", "Bader_charge_e": -0.78}]}, "search": "54 relaxations at neighbouring places, 42 NEBs and 38 saddles, some of which may be the same", "hops": [{"hop": "F moves to another place", "its_move_Å": 1.8, "its_metals": {"kept": "In2", "lost": "Zn", "gained": "Ga"}, "from_its_site_at_the_start_and_the_end_Å": [0.2, 2.0], "an_O_ends_within_1_Å_of_where_it_was": false, "saddles_on_the_way": 4, "film's_change": {"furthest_move": "F by 1.80 Å", "move_over_0.5_Å": "1 F, 17 O, 4 Ga, 4 Zn and 4 In", "bonds_broken": "6 In–O, 4 Ga–O and 8 Zn–O", "bonds_made": "6 In–O, 3 Ga–O and 7 Zn–O"}, "saddle": {"its_unstable_mode_moves_most": "O", "its_anions": [{"atom": "F", "its_metals_(and_how_many_O_each_has)": "In at 2.10 Å (4 O), In at 2.28 Å (4 O)", "Bader_charge_e": -0.79}], "moving_O's_metals": "Ga at 1.86 Å (4 O), Zn at 1.87 Å (3 O), In at 2.04 Å (5 O)", "atoms_within_3.5_Å_of_the_moving_O_xyz": "O 0.00 0.00 0.00; Ga -1.39 0.80 0.96; Zn 1.73 0.15 0.69; In -0.58 -0.62 -1.85; F -1.23 -1.45 1.73; O -0.56 2.48 0.89; O -1.21 1.60 -2.00; In 0.28 2.77 -0.96; O 1.55 0.92 2.35; O 0.23 -2.68 -1.23; O -2.94 0.57 0.10; O 1.06 -0.37 -3.00; O 3.20 -0.30 -0.34; In -0.45 -3.16 0.76; O -1.60 0.96 2.78", "imaginary_wavenumber_cm⁻¹": 48}, "end": {"it_is": "a fluoride ion", "its_anions": [{"atom": "F", "its_metals_(and_how_many_O_each_has)": "In at 2.15 Å (5 O), Ga at 2.30 Å (4 O), In at 2.31 Å (4 O)", "Bader_charge_e": -0.79}]}, "end_over_the_start_eV": {"r²SCAN": 0.5, "HSE06": 0.53, "DD-PBE0": 0.53, "HISS": 0.57}, "barrier_eV": {"r²SCAN": 0.68, "HSE06": 0.66, "DD-PBE0": 0.65, "HISS": 0.62}, "barrier's_range_across_methods": {"eV": 0.06, "percent_of_their_mean": 9}, "zero-point_change_eV": 0.05, "other_saddles_that_slow_it": [{"over_r²SCAN's_highest_eV": {"r²SCAN": -0.03, "HSE06": 0.05, "DD-PBE0": 0.05, "HISS": 0.04}, "imaginary_wavenumber_cm⁻¹": 101, "zero-point_change_eV": 0.03, "prefactor_THz": {"100 °C": 0.77, "250 °C": 0.94, "400 °C": 1.0}}, {"over_r²SCAN's_highest_eV": {"r²SCAN": -0.08, "HSE06": -0.02, "DD-PBE0": -0.01, "HISS": 0.05}, "imaginary_wavenumber_cm⁻¹": 62, "zero-point_change_eV": 0.02, "prefactor_THz": {"100 °C": 1.3, "250 °C": 1.5, "400 °C": 1.6}}], "rates": {"100 °C": {"prefactor_THz": 0.86, "log10_of_the_rate_per_second": {"r²SCAN": 2.5, "HSE06": 2.2, "DD-PBE0": 2.3, "HISS": 2.6}, "range_in_decades": 0.4}, "250 °C": {"prefactor_THz": 1.1, "log10_of_the_rate_per_second": {"r²SCAN": 5.2, "HSE06": 5.0, "DD-PBE0": 5.0, "HISS": 5.3}, "range_in_decades": 0.3}, "400 °C": {"prefactor_THz": 1.3, "log10_of_the_rate_per_second": {"r²SCAN": 6.7, "HSE06": 6.5, "DD-PBE0": 6.6, "HISS": 6.7}, "range_in_decades": 0.2}}, "notes": ["Its rates count the other saddles given too, while the barrier and the prefactor beside them are those of r²SCAN's highest alone. A height over it is from single points at both saddles, as the search left them, with spin tested only at a narrow gap.", "Much of the cell rearranges on the way, so its barrier and prefactor may depend strongly on the cell's size."]}], "barriers_of_the_other_hops_that_were_found,_in_r²SCAN_at_the_lower_cutoff_eV": [0.82, 1.05, 1.9, 2.22, 2.54], "notes": ["While its hops were searched, it settled 0.15 eV under the first search's lowest form, in r²SCAN, and they start from there.", "At the start, relaxing in HSE06 led to another structure, with a move of 0.8 Å, so that has no value."]}], "note_on_the_runs": "A run of rough relaxations has up to four, with the time of all and the steps of the longest.", "run_times": ["rough r²SCAN relaxations of a search, in our DFT code, 15 runs (168 atoms): 370 to 1,952 s each on 4 vCPUs (AMD EPYC, Intel Xeon).", "rough r²SCAN bands, with their saddles and descents, in our DFT code, 42 runs (168 atoms): 225 to 7,572 s each on 4 vCPUs (AMD EPYC, Intel Xeon).", "r²SCAN saddle search and single point, in our DFT code (168 atoms): 224 s on 8 vCPUs (AMD EPYC).", "single points in HSE06, DD-PBE0, HISS, with the search for lower states, in our DFT code, 2 runs (168 atoms): 39 to 52 s each on one H100.", "HSE06 saddle search and single point, in our DFT code (168 atoms): 37 s on one H100.", "r²SCAN relaxation and single point, in our DFT code (168 atoms): 265 s on 8 vCPUs (Intel Xeon).", "HSE06 relaxation and single point, in our DFT code (168 atoms): 24 s on one H100.", "the whole cell's rough r²SCAN force constants, by finite differences, in our DFT code, 4 runs (168 atoms): 200 to 215 s each on one H100.", "single points in r²SCAN, HSE06, DD-PBE0, HISS, with the search for lower states, in our DFT code, 3 runs (168 atoms): 47 to 51 s each on one H100."]}